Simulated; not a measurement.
{"formula": "BaZn12", "space_group": "I4/mmm", "property": "plasma frequency and Fermi velocity", "method": {"name": "r²SCAN", "program": "The DFT code and BoltzTraP2 26.3.1", "known_error": "In our tests on 28 metals, its plasma frequencies missed the measured ones by 13% in the median and were mostly too high, most of all in the magnets Fe and FeSn, at 1.7 and 2.6 times the measured."}, "notes": ["BoltzTraP2 interpolated the bands from 1570 irreducible k-points. The sums over the Fermi surface are at 300 K, without spin–orbit coupling. The plasma frequency is Drude's, unscreened. All electrons are taken to have one mean free path λ, which isn't calculated. Correlations that make electrons heavier are left out."], "structure": {"cell": {"a": 9.175, "c": 5.132}, "sites": [["Ba", "2a", 0, 0, 0], ["Zn", "8f", 0.25, 0.25, 0.25], ["Zn", "8i", 0.359, 0, 0], ["Zn", "8j", 0.2573, 0.5, 0]], "relaxed_in": "r²SCAN", "starting_structure": "a guess, made by putting other elements into a structure that a learned potential had relaxed, and scaling its cell"}, "values": {"plasma_frequency_eV": 5.24, "rms_fermi_velocity_1e5_m_per_s": 8.23, "resistivity_times_mean_free_path_1e-16_ohm_m2": 16.2, "lowest_plasma_frequency_eV": 4.4, "highest_plasma_frequency_eV": 6.6, "resistivity_times_mean_free_path_along_best_axis_1e-16_ohm_m2": 11.2, "resistivity_times_mean_free_path_along_worst_axis_1e-16_ohm_m2": 21.0}, "ground_state": {"method": "r²SCAN", "program": "dft", "energy_above_hull_meV_per_atom": 109, "magnetic_order": "none"}, "notes_on_the_results": {"notes": ["The plasma frequency is 4.40 eV in the ab plane and 6.60 along c, with a root mean square of 5.24. On their own k-mesh, these sums have 0.26 states per eV and atom at the Fermi level.", "The resistivity times λ is 21.0 × 10⁻¹⁶ Ω m² in the ab plane and 11.2 along c, with a harmonic mean of 16.2."]}, "run_times": {"this_property": ["r²SCAN single point with band energies (13 atoms, 256 k-points, bands at 46 k-points): 41 s on 4 vCPUs (Intel Xeon).", "r²SCAN single point with band energies, 8 runs (13 atoms, 256 k-points): from 7 s (bands at 110 k-points) to 42 s (bands at 692 k-points) on 16 vCPUs, summing to 3.1 min.", "BoltzTraP2, band interpolation and Boltzmann transport, 5 runs (13 atoms, 5 bands): from 9 s (110 irreducible k-points) to 23 s (1,570 irreducible k-points) on 4 vCPUs (AMD EPYC), summing to 70 s.", "Together these used 57 vCPU-minutes."]}}